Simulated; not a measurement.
{"material": "Pn-3m SiC₂N₄(110) on P-43m Cu₃VS₄(110)", "family": "junctions of semiconductors and insulators", "design": {"substrate": "Cu3VS4", "film": "SiC2N4", "fit": 1}, "method": "One abrupt interface between two stoichiometric slabs in vacuum, at 0 K, with the film strained to the substrate. Indices are on the axes of each space group's standard setting. Each crystal was relaxed beforehand in r²SCAN+rVV10 in VASP. The learned potential PET-MAD ranked its faces and endings, and with D3 chose the arrangement, and but for magnetic metals and some other magnets set the film's thinning and inner displacements and each slab's far face, which DFT holds as they are. r²SCAN+rVV10 in our DFT code (PAW, 480 eV, dipole correction) relaxed up to 6 Å on each side of the interface, and the same atoms of each slab alone, for up to three pairs of endings. The values are those of the pair with the highest work of separation less the cost of its two cuts, which is the potential's less what the bare slabs gain in DFT. Band edges are those of the unstrained bulk crystals in HSE06, plus any spin–orbit shift from r²SCAN in VASP, lined up by the atoms' potentials in each slab's middle, and followed to the interface along any field there.", "check_against_measurements": {"summary": "The valence offsets were compared with published measurements on 103 pairs, whatever face was measured, and the conduction offsets on 40, many of them derived from measured gaps. They were 0.91 and 0.93 eV off (root mean square). Half of the valence offsets were within 0.38 eV, but 19 missed by over 1 eV, and the worst by 3.9 eV. Sorted afterwards, those with a face that is said to be made neutral by a partly filled plane, or with a warning of a field, did no better than predicting no change, and those with a gap of over 6 eV were about 1.2 eV off. The work and the dipole are unchecked. About a fifth of the library was added after this comparison: most of its magnets, ordered alloys and semimetals, every crystal of over 24 atoms, and those with Pr, Nd or a noble gas.", "properties": {"valence offset": {"bar": "missed, with a mean error in a change of 0.92 eV, against a bar of 0.35 and 1.76 for predicting no change", "least_change_taken_as_resolved": "0.95 eV"}, "conduction offset": {"bar": "missed, with a mean error in a change of 0.70 eV, against a bar of 0.35 and 1.42 for predicting no change", "least_change_taken_as_resolved": "0.95 eV"}}}, "warnings": ["Nothing tests how far the two crystals would react in time, or whether this interface could be grown. Other faces, endings or oxygen contents can give very different values."], "caution": "Some of these results are doubtful; see the notes after them.", "substrate": {"formula": "Cu3VS4", "space_group": "P-43m", "lattice_lengths_A": [5.342, 5.342, 5.342], "face": "(110)", "cells_in_the_ending": 1, "outer_planes_before_relaxing": "CuS, CuVS₂ at 1.9 Å (the cut goes through a plane of Cu₂S₂, and leaves it partly filled, with CuS)", "on_the_relaxed_bare_face": "each element's outermost atom lies at a depth of 0.0 Å for S, 0.3 Å for Cu and 1.8 Å for V", "hse06_gap_eV": 2.0, "r2scan_rvv10_gap_without_spin_orbit_coupling_eV": 1.19, "spin_orbit_coupling_included": true, "bare_ionisation_energy_eV": 5.3, "bare_electron_affinity_eV": 3.3}, "film": {"formula": "SiC2N4", "space_group": "Pn-3m", "lattice_lengths_A": [6.639, 6.639, 6.639], "face": "(110)", "cells_in_the_ending": 1, "outer_planes_before_relaxing": "N, C at 1.0 Å, N at 2.0 Å (the cut goes through a plane of N₂, and leaves it partly filled, with N)", "on_the_relaxed_bare_face": "each element's outermost atom lies at a depth of 0.0 Å for N, 0.1 Å for C and 1.2 Å for Si", "note": "The lattice lengths are the unstrained crystal's, and the bare levels the strained film's.", "hse06_gap_eV": 5.56, "r2scan_rvv10_gap_without_spin_orbit_coupling_eV": 4.79, "spin_orbit_coupling_included": false, "bare_ionisation_energy_eV": 7.24, "bare_electron_affinity_eV": 1.68}, "fit": "2 cells of SiC₂N₄(110) on 3 of Cu₃VS₄(110), with [1-10] along [1-11], in 121.1 Å² and 256 atoms; the film is strained by −1.5% and −1.5% in the plane and +2.4% along its normal", "values": {"valence_offset_eV": -1.81, "conduction_offset_eV": 1.75, "work_of_separation_J_per_m2": 0.14, "shortest_distance_across_A": 1.9, "interface_dipole_eV": 0.14, "alignment": "straddling (type I), with the lower conduction edge in Cu₃VS₄ and the higher valence edge in Cu₃VS₄"}, "standard_errors": {"valence_offset_eV": 0.14, "conduction_offset_eV": 0.14, "interface_dipole_eV": 0.14}, "definitions": {"valence_offset_eV": "The film's valence edge less the substrate's.", "conduction_offset_eV": "The film's conduction edge less the substrate's.", "work_of_separation_J_per_m2": "The energy to part the interface into two relaxed slabs, with the film still strained.", "shortest_distance_across_A": "The shortest distance between an atom of the substrate and one of the film.", "interface_dipole_eV": "How far joining raises the film's levels against the substrate's, from where a common vacuum level puts them.", "standard_errors": "Rough allowances for tied endings, a field in a slab, charge in r²SCAN's bands or a semimetal's gap on the k-mesh. They aren't statistical, and leave out the method's own error."}, "search": ["the learned potential PET-MAD, with D3's dispersion, relaxed 32 placings, and has a work of separation of 0.41 J/m² for this one", "Cu₃VS₄ ends, before relaxing and in one cell of its face, in CuS, CuVS₂ at 1.9 Å (the cut goes through a plane of Cu₂S₂, and leaves it partly filled, with CuS)", "SiC₂N₄ ends, before relaxing and in one cell of its face, in N, C at 1.0 Å, N at 2.0 Å (the cut goes through a plane of N₂, and leaves it partly filled, with N)"], "other_endings": [], "bonding": "shortest distance across 1.90 Å (N–Cu, the film's atom first); contacts within 1.17 times their covalent radii and 0.7 Å of both atoms' shortest: N–Cu 2.5 per nm² at 1.90–1.96 Å", "structure": {"cell_A": [[5.342, 7.555, 0.0], [-10.684, 7.555, 0.0], [0.0, 0.0, 56.0]], "symbols": "Cu S Cu V S S S Cu Cu S Cu V S S S Cu Cu S Cu V S S S Cu Cu S Cu V S S S Cu Cu S Cu V S S S Cu Cu S Cu V S S S Cu Cu S Cu V S S S Cu Cu S Cu V S S S Cu Cu S Cu V S S S Cu Cu S Cu V S S S Cu Cu S Cu V S S S Cu Cu S Cu V S S S Cu Cu S Cu V S S S Cu Cu S Cu V S S S Cu Cu S Cu V S S S Cu Cu S Cu V S S S Cu Cu S Cu V S S S Cu Cu S Cu V S S S Cu N C N Si Si C C N N N N N N C C N N Si Si C C N N N N N N C C N N Si Si C C N N N N N N C C N N Si Si C C N N N N N C N N C N Si Si C C N N N N N N C C N N Si Si C C N N N N N N C C N N Si Si C C N N N N N N C C N N Si Si C C N N N N N C N", "substrate_atoms": 144, "positions_from_the_learned_potential_A": [[-2.44, 9.54, 6.91], [-1.39, 7.68, 6.55], [-5.34, 7.58, 8.36], [-2.67, 7.54, 8.35], [-3.98, 9.42, 8.44], [-3.92, 13.35, 8.32], [-1.4, 7.52, 10.16], [-2.71, 13.21, 10.25], [-2.65, 9.42, 10.29], [-1.4, 11.33, 10.36], [-5.34, 11.33, 12.16], [-2.67, 11.33, 12.16], [-3.95, 13.13, 12.16], [-3.95, 9.53, 12.16], [-1.4, 11.33, 13.97], [-2.67, 9.44, 14.05], [-8.01, 5.67, 14.05], [-1.4, 7.55, 14.14], [-5.34, 7.55, 15.94], [-2.67, 7.55, 15.94], [-3.95, 9.36, 15.94], [-3.95, 13.31, 15.94], [-1.4, 7.55, 17.74], [-8.01, 5.67, 17.83], [-2.67, 9.44, 17.83], [-1.4, 11.33, 17.92], [-5.34, 11.33, 19.72], [-2.67, 11.33, 19.72], [-3.95, 13.13, 19.72], [-3.95, 9.53, 19.72], [-1.4, 11.33, 21.52], [-2.67, 9.44, 21.61], [-8.01, 5.67, 21.61], [-1.4, 7.55, 21.69], [-5.34, 7.56, 23.51], [-2.67, 7.56, 23.5], [-3.94, 9.36, 23.5], [-3.95, 13.3, 23.48], [-1.39, 7.57, 25.29], [-2.65, 13.19, 25.35], [-2.67, 9.47, 25.39], [-1.35, 11.33, 25.5], [-5.34, 11.26, 27.26], [-2.66, 11.34, 27.29], [-4.02, 13.11, 27.17], [-3.85, 9.55, 27.31], [-1.45, 11.48, 29.12], [-2.99, 13.06, 29.14], [-7.78, 9.54, 6.91], [-6.73, 7.68, 6.55], [-0.0, 0.02, 8.36], [-8.02, 7.54, 8.35], [-9.32, 9.42, 8.44], [1.43, 5.79, 8.32], [-6.74, 7.52, 10.16], [2.63, 5.66, 10.25], [-7.99, 9.42, 10.29], [-6.74, 11.33, 10.36], [0.0, 3.78, 12.16], [2.67, 3.78, 12.16], [1.4, 5.58, 12.16], [1.4, 1.98, 12.16], [-6.74, 11.33, 13.97], [-8.01, 9.44, 14.05], [2.67, 5.67, 14.05], [-6.74, 7.55, 14.14], [0.0, 0.0, 15.94], [-8.01, 7.55, 15.94], [-9.29, 9.36, 15.94], [1.4, 5.75, 15.94], [-6.74, 7.55, 17.74], [2.67, 5.67, 17.83], [-8.01, 9.44, 17.83], [-6.74, 11.33, 17.92], [0.0, 3.78, 19.72], [2.67, 3.78, 19.72], [1.4, 5.58, 19.72], [1.4, 1.98, 19.72], [-6.74, 11.33, 21.52], [-8.01, 9.44, 21.61], [2.67, 5.67, 21.61], [-6.74, 7.55, 21.69], [5.34, 7.55, 23.5], [-8.02, 7.55, 23.49], [-9.3, 9.35, 23.48], [1.41, 5.75, 23.51], [-6.76, 7.55, 25.29], [2.7, 5.65, 25.41], [-8.09, 9.43, 25.41], [-6.76, 11.27, 25.47], [0.02, 3.8, 27.24], [-8.01, 11.27, 27.3], [1.45, 5.61, 27.31], [1.38, 1.98, 27.31], [-6.75, 11.26, 29.05], [3.16, 5.83, 28.68], [-2.44, 1.99, 6.91], [3.96, 7.68, 6.55], [-0.0, 7.58, 8.36], [2.67, 7.54, 8.35], [1.36, 9.42, 8.44], [-3.92, 5.79, 8.32], [3.94, 7.52, 10.16], [-2.71, 5.66, 10.25], [2.69, 9.42, 10.29], [-1.4, 3.78, 10.36], [0.0, 11.33, 12.16], [-2.67, 3.78, 12.16], [-3.95, 5.58, 12.16], [1.4, 9.53, 12.16], [-1.4, 3.78, 13.97], [2.67, 9.44, 14.05], [-2.67, 5.67, 14.05], [3.95, 7.55, 14.14], [0.0, 7.55, 15.94], [2.67, 7.55, 15.94], [1.4, 9.36, 15.94], [-3.95, 5.75, 15.94], [3.95, 7.55, 17.74], [-2.67, 5.67, 17.83], [2.67, 9.44, 17.83], [-1.4, 3.78, 17.92], [0.0, 11.33, 19.72], [-2.67, 3.78, 19.72], [-3.95, 5.58, 19.72], [1.4, 9.53, 19.72], [-1.4, 3.78, 21.52], [2.67, 9.44, 21.61], [-2.67, 5.67, 21.61], [3.95, 7.55, 21.69], [0.01, 7.54, 23.49], [2.67, 7.55, 23.51], [1.39, 9.35, 23.49], [-3.94, 5.76, 23.49], [3.94, 7.57, 25.3], [-2.65, 5.67, 25.38], [2.62, 9.47, 25.4], [-1.4, 3.77, 25.45], [-5.33, 3.85, 27.34], [-2.67, 3.8, 27.28], [-3.92, 5.65, 27.26], [1.42, 9.61, 27.32], [-1.38, 3.91, 29.01], [-2.14, 5.97, 28.57], [-2.76, 6.96, 49.45], [-2.62, 6.34, 48.46], [-2.5, 5.58, 47.45], [-1.87, 5.27, 46.0], [-2.26, 11.25, 44.8], [-4.6, 10.26, 45.67], [-6.99, 6.24, 45.28], [-3.63, 11.04, 45.64], [-5.56, 9.59, 45.73], [-6.79, 5.12, 44.77], [-7.1, 7.33, 45.71], [-1.62, 9.99, 43.98], [-2.78, 5.93, 44.73], [-0.75, 9.67, 43.19], [-3.1, 6.04, 43.57], [0.06, 9.27, 42.43], [-3.39, 6.17, 42.41], [0.94, 8.71, 41.1], [-4.28, 6.75, 41.1], [-7.02, 5.85, 41.11], [-4.34, 9.61, 41.11], [-5.91, 6.3, 41.12], [-2.78, 12.94, 41.11], [-4.36, 8.41, 41.11], [-4.33, 10.81, 41.1], [-3.42, 6.18, 39.77], [0.06, 9.3, 39.79], [-3.01, 5.84, 38.7], [-0.33, 9.61, 38.7], [-2.61, 5.5, 37.62], [-0.72, 9.95, 37.6], [-1.73, 4.93, 36.3], [-1.61, 10.53, 36.3], [-4.34, 9.62, 36.3], [-7.01, 5.84, 36.3], [-3.23, 10.08, 36.32], [-5.45, 9.16, 36.3], [-1.69, 12.19, 36.31], [-7.0, 7.04, 36.29], [-0.86, 9.92, 34.92], [-2.47, 5.52, 34.85], [-0.36, 9.91, 33.85], [-3.06, 6.11, 34.03], [0.16, 9.88, 32.74], [-3.72, 6.64, 33.12], [1.12, 8.88, 31.78], [-4.08, 8.12, 32.52], [-6.46, 7.41, 32.1], [-3.1, 10.52, 32.17], [-5.64, 8.35, 32.01], [-7.27, 6.56, 32.18], [-2.99, 9.31, 32.4], [-3.17, 11.68, 31.96], [0.55, 8.6, 30.29], [-0.42, 7.99, 29.81], [-1.34, 7.44, 29.31], [-8.11, 10.74, 49.45], [-7.96, 10.12, 48.46], [-7.84, 9.36, 47.45], [-7.22, 9.05, 46.0], [3.08, 7.48, 44.8], [0.75, 6.48, 45.67], [-1.64, 2.47, 45.28], [1.71, 7.27, 45.64], [-0.22, 5.81, 45.73], [-1.45, 1.34, 44.77], [-1.76, 3.55, 45.71], [3.72, 6.21, 43.98], [-8.12, 9.71, 44.73], [-6.09, 13.45, 43.19], [-8.44, 9.82, 43.57], [-5.28, 13.05, 42.43], [-8.73, 9.95, 42.41], [-4.4, 12.49, 41.1], [1.06, 2.97, 41.1], [-1.67, 2.07, 41.11], [1.0, 5.84, 41.11], [-0.56, 2.52, 41.12], [2.56, 9.16, 41.11], [0.98, 4.64, 41.11], [1.02, 7.04, 41.1], [-8.76, 9.96, 39.77], [-5.28, 13.08, 39.79], [-8.35, 9.61, 38.7], [-5.67, 13.39, 38.7], [-7.95, 9.27, 37.62], [-6.06, 13.73, 37.6], [-7.08, 8.71, 36.3], [3.73, 6.75, 36.3], [1.0, 5.85, 36.3], [-1.67, 2.06, 36.3], [2.11, 6.3, 36.32], [-0.11, 5.38, 36.3], [3.65, 8.41, 36.31], [-1.65, 3.26, 36.29], [-6.27, 13.78, 34.83], [-7.84, 9.27, 34.87], [-5.27, 13.73, 34.17], [-8.72, 9.55, 34.13], [-4.26, 13.69, 33.49], [1.04, 2.22, 33.33], [-3.46, 13.37, 32.05], [0.48, 3.7, 32.86], [-1.86, 2.92, 31.98], [1.4, 6.21, 32.77], [-1.01, 3.81, 32.17], [-2.71, 2.14, 31.74], [1.49, 5.0, 33.0], [1.43, 7.39, 32.63], [-4.07, 13.89, 30.53], [-5.27, 14.17, 30.1], [4.37, 6.92, 29.63]], "relaxed_positions_A": [[-2.44, 9.54, 6.91], [-1.39, 7.68, 6.55], [-5.34, 7.58, 8.36], [-2.67, 7.54, 8.35], [-3.98, 9.42, 8.44], [-3.92, 13.35, 8.32], [-1.4, 7.52, 10.16], [-2.71, 13.21, 10.25], [-2.65, 9.42, 10.29], [-1.4, 11.33, 10.36], [-5.34, 11.33, 12.16], [-2.67, 11.33, 12.16], [-3.95, 13.13, 12.16], [-3.95, 9.53, 12.16], [-1.4, 11.33, 13.97], [-2.67, 9.44, 14.05], [-8.01, 5.67, 14.05], [-1.4, 7.55, 14.14], [-5.34, 7.55, 15.94], [-2.67, 7.55, 15.94], [-3.95, 9.36, 15.94], [-3.95, 13.31, 15.94], [-1.4, 7.55, 17.74], [-8.01, 5.67, 17.83], [-2.67, 9.44, 17.83], [-1.4, 11.33, 17.92], [-5.34, 11.33, 19.72], [-2.67, 11.33, 19.72], [-3.95, 13.13, 19.72], [-3.95, 9.53, 19.72], [-1.4, 11.33, 21.52], [-2.67, 9.44, 21.61], [-8.01, 5.67, 21.61], [-1.4, 7.55, 21.69], [-5.35, 7.58, 23.51], [-2.67, 7.57, 23.49], [-3.94, 9.37, 23.5], [-3.95, 13.3, 23.48], [-1.39, 7.56, 25.28], [-2.65, 13.18, 25.35], [-2.65, 9.44, 25.38], [-1.35, 11.32, 25.48], [-5.32, 11.16, 27.22], [-2.65, 11.31, 27.27], [-4.03, 13.06, 27.16], [-3.82, 9.49, 27.31], [-1.45, 11.47, 29.1], [-3.0, 13.03, 29.11], [-7.78, 9.54, 6.91], [-6.73, 7.68, 6.55], [0.0, 0.02, 8.36], [-8.02, 7.54, 8.35], [-9.32, 9.42, 8.44], [1.43, 5.79, 8.32], [-6.74, 7.52, 10.16], [2.63, 5.66, 10.25], [-7.99, 9.42, 10.29], [-6.74, 11.33, 10.36], [0.0, 3.78, 12.16], [2.67, 3.78, 12.16], [1.4, 5.58, 12.16], [1.4, 1.98, 12.16], [-6.74, 11.33, 13.97], [-8.01, 9.44, 14.05], [2.67, 5.67, 14.05], [-6.74, 7.55, 14.14], [0.0, 0.0, 15.94], [-8.01, 7.55, 15.94], [-9.29, 9.36, 15.94], [1.4, 5.75, 15.94], [-6.74, 7.55, 17.74], [2.67, 5.67, 17.83], [-8.01, 9.44, 17.83], [-6.74, 11.33, 17.92], [0.0, 3.78, 19.72], [2.67, 3.78, 19.72], [1.4, 5.58, 19.72], [1.4, 1.98, 19.72], [-6.74, 11.33, 21.52], [-8.01, 9.44, 21.61], [2.67, 5.67, 21.61], [-6.74, 7.55, 21.69], [5.34, 7.54, 23.49], [-8.03, 7.55, 23.49], [-9.31, 9.35, 23.47], [1.43, 5.75, 23.53], [-6.78, 7.56, 25.3], [2.74, 5.67, 25.43], [-8.12, 9.43, 25.39], [-6.76, 11.27, 25.45], [0.05, 3.96, 27.24], [-7.98, 11.26, 27.32], [1.62, 5.66, 27.43], [1.31, 2.05, 27.27], [-6.68, 11.06, 29.03], [3.24, 5.62, 28.96], [-2.44, 1.99, 6.91], [3.96, 7.68, 6.55], [0.0, 7.58, 8.36], [2.67, 7.54, 8.35], [1.36, 9.42, 8.44], [-3.92, 5.79, 8.32], [3.94, 7.52, 10.16], [-2.71, 5.66, 10.25], [2.69, 9.42, 10.29], [-1.4, 3.78, 10.36], [0.0, 11.33, 12.16], [-2.67, 3.78, 12.16], [-3.95, 5.58, 12.16], [1.4, 9.53, 12.16], [-1.4, 3.78, 13.97], [2.67, 9.44, 14.05], [-2.67, 5.67, 14.05], [3.95, 7.55, 14.14], [0.0, 7.55, 15.94], [2.67, 7.55, 15.94], [1.4, 9.36, 15.94], [-3.95, 5.75, 15.94], [3.95, 7.55, 17.74], [-2.67, 5.67, 17.83], [2.67, 9.44, 17.83], [-1.4, 3.78, 17.92], [0.0, 11.33, 19.72], [-2.67, 3.78, 19.72], [-3.95, 5.58, 19.72], [1.4, 9.53, 19.72], [-1.4, 3.78, 21.52], [2.67, 9.44, 21.61], [-2.67, 5.67, 21.61], [3.95, 7.55, 21.69], [0.01, 7.55, 23.49], [2.68, 7.57, 23.52], [1.41, 9.36, 23.52], [-3.96, 5.77, 23.47], [3.96, 7.58, 25.31], [-2.68, 5.68, 25.33], [2.66, 9.47, 25.45], [-1.39, 3.82, 25.46], [-5.33, 3.82, 27.33], [-2.65, 3.89, 27.28], [-4.01, 5.67, 27.18], [1.5, 9.65, 27.39], [-1.34, 4.15, 29.0], [-2.63, 5.92, 28.85], [-2.67, 7.03, 49.28], [-2.52, 6.4, 48.29], [-2.4, 5.64, 47.27], [-1.78, 5.33, 45.83], [-2.17, 11.32, 44.63], [-4.5, 10.32, 45.5], [-6.89, 6.31, 45.11], [-3.54, 11.11, 45.47], [-5.47, 9.65, 45.56], [-6.7, 5.18, 44.6], [-7.0, 7.39, 45.54], [-1.53, 10.05, 43.81], [-2.68, 5.99, 44.55], [-0.65, 9.74, 43.01], [-3.01, 6.11, 43.4], [0.16, 9.34, 42.25], [-3.29, 6.24, 42.24], [1.03, 8.77, 40.93], [-4.19, 6.81, 40.93], [-6.92, 5.91, 40.94], [-4.24, 9.68, 40.94], [-5.81, 6.36, 40.95], [-2.69, 13.0, 40.94], [-4.27, 8.48, 40.94], [-4.23, 10.88, 40.93], [-3.32, 6.24, 39.6], [0.15, 9.36, 39.62], [-2.92, 5.9, 38.53], [-0.23, 9.67, 38.52], [-2.52, 5.56, 37.45], [-0.62, 10.01, 37.43], [-1.64, 4.99, 36.12], [-1.52, 10.59, 36.12], [-4.25, 9.69, 36.13], [-6.92, 5.9, 36.13], [-3.14, 10.14, 36.14], [-5.36, 9.22, 36.13], [-1.59, 12.26, 36.13], [-6.9, 7.1, 36.12], [-0.76, 9.99, 34.76], [-2.44, 5.58, 34.76], [-0.35, 9.79, 33.65], [-2.57, 6.25, 33.77], [0.05, 9.6, 32.53], [-2.71, 6.9, 32.77], [0.9, 8.63, 31.43], [-3.43, 7.73, 31.48], [-5.99, 6.78, 31.65], [-3.31, 10.54, 32.01], [-4.95, 7.11, 31.13], [-7.02, 6.46, 32.18], [-3.44, 9.36, 31.84], [-3.17, 11.71, 32.27], [-0.17, 8.35, 30.12], [-1.27, 7.9, 30.1], [-2.43, 7.44, 30.08], [-8.01, 10.8, 49.28], [-7.86, 10.18, 48.29], [-7.74, 9.42, 47.27], [-7.12, 9.11, 45.83], [3.17, 7.54, 44.63], [0.84, 6.54, 45.5], [-1.55, 2.53, 45.11], [1.8, 7.33, 45.47], [-0.13, 5.88, 45.56], [-1.35, 1.4, 44.6], [-1.66, 3.61, 45.54], [3.82, 6.27, 43.81], [-8.02, 9.77, 44.55], [-6.0, 13.51, 43.01], [-8.35, 9.88, 43.4], [-5.19, 13.11, 42.25], [-8.64, 10.01, 42.24], [-4.31, 12.55, 40.93], [1.16, 3.03, 40.93], [-1.58, 2.13, 40.94], [1.1, 5.9, 40.94], [-0.47, 2.58, 40.95], [2.66, 9.22, 40.94], [1.08, 4.7, 40.94], [1.11, 7.1, 40.93], [-8.67, 10.02, 39.6], [-5.19, 13.14, 39.62], [-8.26, 9.68, 38.53], [-5.57, 13.45, 38.52], [-7.86, 9.34, 37.45], [-5.96, 13.79, 37.43], [-6.98, 8.77, 36.12], [3.83, 6.81, 36.12], [1.09, 5.91, 36.13], [-1.57, 2.12, 36.13], [2.2, 6.36, 36.14], [-0.01, 5.45, 36.13], [3.75, 8.48, 36.13], [-1.56, 3.32, 36.12], [-6.13, 13.79, 34.72], [-7.67, 9.34, 34.71], [-5.12, 13.89, 34.06], [-8.64, 9.62, 34.06], [-4.12, 13.99, 33.4], [1.1, 2.3, 33.35], [-3.25, 13.39, 32.07], [-0.03, 3.51, 32.93], [-2.08, 2.34, 31.38], [1.03, 6.0, 32.19], [-1.05, 2.78, 31.81], [-3.09, 1.9, 30.88], [0.81, 4.81, 32.21], [1.31, 7.17, 32.18], [-3.94, 13.88, 30.6], [-5.18, 14.07, 30.34], [4.37, 6.69, 30.05]], "largest_force_eV_per_A": 0.059}, "notes_on_the_results": {"warnings": ["Cu₃VS₄'s bare levels, and so the dipole, are those of its partly filled plane, and may be far from a real surface's. So may the line-up, where the crystals hardly bond.", "The slab of SiC₂N₄ carries a field, by which its levels are put 0.92 eV higher at the interface than in its middle. The values are less sure for that.", "Alone, the slab of SiC₂N₄ has states deep in its gap, as a face that isn't fully reconstructed does. Its bare levels, the dipole and the work may therefore be far from a real surface's, and so may the line-up where the crystals hardly bond.", "The joined cell has next to no gap in r²SCAN, so the offsets depend on how the states there are filled.", "The joined cell has rearranged, moving an atom of N in SiC₂N₄ by 3.9 Å, and another search could end elsewhere.", "Alone, the slab of SiC₂N₄ has rearranged, moving an atom of N by 4.1 Å. Its bare levels are that slab's, and the work is measured against it.", "In the joined cell, through much of the slab of SiC₂N₄, some distances between neighbours have changed by about 0.5 Å beyond any strain, so it may no longer have the structure that is named."]}, "run_times": ["structure search with the learned potential PET-MAD and D3 (256 atoms): 1,577 s on 16 vCPUs (AMD EPYC).", "r²SCAN+rVV10 potentials and edges of a bulk crystal in our DFT code, 2 runs (8 to 14 atoms): 5 to 8 s each on 16 vCPUs (AMD EPYC).", "HSE06 band edges of a bulk crystal in our DFT code, 2 runs (8 to 14 atoms): 7 to 13 s each on 16 vCPUs (AMD EPYC).", "r²SCAN+rVV10 relaxation of a slab in our DFT code, 5 runs (112 to 256 atoms): 219 to 3,838 s each on 16 vCPUs (AMD EPYC, Intel Xeon).", "r²SCAN+rVV10 single point of a slab in our DFT code, 3 runs (112 to 256 atoms): 28 to 733 s each on 16 vCPUs (AMD EPYC, Intel Xeon)."]}